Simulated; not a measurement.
{"material": "Immm Li₂PdO₂(001) on Pbam PbZrO₃(011)", "family": "junctions of semiconductors and insulators", "design": {"substrate": "PbZrO3", "film": "Li2PdO2", "fit": 1}, "method": "One abrupt interface between two stoichiometric slabs in vacuum, at 0 K, with the film strained to the substrate. Indices are on the axes of each space group's standard setting. Each crystal was relaxed beforehand in r²SCAN+rVV10 in VASP. The learned potential PET-MAD ranked its faces and endings, and with D3 chose the arrangement, and but for magnetic metals and some other magnets set the film's thinning and inner displacements and each slab's far face, which DFT holds as they are. r²SCAN+rVV10 in our DFT code (PAW, 480 eV, dipole correction) relaxed up to 6 Å on each side of the interface, and the same atoms of each slab alone, for up to three pairs of endings. The values are those of the pair with the highest work of separation less the cost of its two cuts, which is the potential's less what the bare slabs gain in DFT. Band edges are those of the unstrained bulk crystals in HSE06, plus any spin–orbit shift from r²SCAN in VASP, lined up by the atoms' potentials in each slab's middle, and followed to the interface along any field there.", "check_against_measurements": {"summary": "The valence offsets were compared with published measurements on 103 pairs, whatever face was measured, and the conduction offsets on 40, many of them derived from measured gaps. They were 0.91 and 0.93 eV off (root mean square). Half of the valence offsets were within 0.38 eV, but 19 missed by over 1 eV, and the worst by 3.9 eV. Sorted afterwards, those with a face that is said to be made neutral by a partly filled plane, or with a warning of a field, did no better than predicting no change, and those with a gap of over 6 eV were about 1.2 eV off. The work and the dipole are unchecked. About a fifth of the library was added after this comparison: most of its magnets, ordered alloys and semimetals, every crystal of over 24 atoms, and those with Pr, Nd or a noble gas.", "properties": {"valence offset": {"bar": "missed, with a mean error in a change of 0.92 eV, against a bar of 0.35 and 1.76 for predicting no change", "least_change_taken_as_resolved": "0.95 eV"}, "conduction offset": {"bar": "missed, with a mean error in a change of 0.70 eV, against a bar of 0.35 and 1.42 for predicting no change", "least_change_taken_as_resolved": "0.95 eV"}}}, "known_limit": "Our DFT code often warns that a k-mesh, which is shifted off Γ, lacks the crystal's symmetry. For 107 bulk crystals with that warning, the HSE06 gaps were within 0.1 eV of VASP's. Its effect on the slabs is untested.", "warnings": ["Only those faces of PbZrO₃ that have small cells were tried, so it may have one of lower energy.", "Nothing tests how far the two crystals would react in time, or whether this interface could be grown. Other faces, endings or oxygen contents can give very different values."], "caution": "Some of these results are doubtful; see the notes after them.", "substrate": {"formula": "PbZrO3", "space_group": "Pbam", "lattice_lengths_A": [5.88, 11.804, 8.193], "face": "(011)", "cells_in_the_ending": 1, "outer_planes_before_relaxing": "O, O at 0.4 Å, Pb₂Zr₂O at 1.1 Å, O at 1.4 Å (the cut goes through a plane of O₂, and leaves it partly filled, with O)", "on_the_relaxed_bare_face": "each element's outermost atom lies at a depth of 0.0 Å for O, 0.8 Å for Pb and 1.5 Å for Zr", "hse06_gap_eV": 3.53, "r2scan_rvv10_gap_without_spin_orbit_coupling_eV": 3.12, "spin_orbit_coupling_included": true, "bare_ionisation_energy_eV": 6.69, "bare_electron_affinity_eV": 3.15}, "film": {"formula": "Li2PdO2", "space_group": "Immm", "lattice_lengths_A": [2.988, 3.732, 9.159], "face": "(001)", "cells_in_the_ending": 1, "outer_planes_before_relaxing": "Li, O at 0.4 Å, Pd at 1.8 Å", "on_the_relaxed_bare_face": "each element's outermost atom lies at a depth of 0.0 Å for Li, 0.2 Å for O and 1.6 Å for Pd", "note": "The lattice lengths are the unstrained crystal's, and the bare levels the strained film's.", "hse06_gap_eV": 3.25, "r2scan_rvv10_gap_without_spin_orbit_coupling_eV": 1.61, "spin_orbit_coupling_included": true, "bare_ionisation_energy_eV": 4.84, "bare_electron_affinity_eV": 1.59}, "fit": "8 cells of Li₂PdO₂(001) on 1 of PbZrO₃(011), with [100] along [100], in 84.5 Å² and 320 atoms; the film is strained by −1.6% and −3.8% in the plane and +2.4% along its normal", "values": {"valence_offset_eV": 0.75, "conduction_offset_eV": 0.47, "work_of_separation_J_per_m2": 1.06, "shortest_distance_across_A": 1.87, "interface_dipole_eV": -1.09, "alignment": "staggered (type II), with the lower conduction edge in PbZrO₃ and the higher valence edge in Li₂PdO₂"}, "standard_errors": {}, "definitions": {"valence_offset_eV": "The film's valence edge less the substrate's.", "conduction_offset_eV": "The film's conduction edge less the substrate's.", "work_of_separation_J_per_m2": "The energy to part the interface into two relaxed slabs, with the film still strained.", "shortest_distance_across_A": "The shortest distance between an atom of the substrate and one of the film.", "interface_dipole_eV": "How far joining raises the film's levels against the substrate's, from where a common vacuum level puts them."}, "search": ["the learned potential PET-MAD, with D3's dispersion, relaxed 32 placings, and has a work of separation of 1.16 J/m² for this one", "PbZrO₃ ends, before relaxing and in one cell of its face, in O, O at 0.4 Å, Pb₂Zr₂O at 1.1 Å, O at 1.4 Å (the cut goes through a plane of O₂, and leaves it partly filled, with O)", "Li₂PdO₂ ends, before relaxing and in one cell of its face, in Li, O at 0.4 Å, Pd at 1.8 Å"], "other_endings": [], "bonding": "shortest distance across 1.87 Å (Li–O, the film's atom first); contacts within 1.17 times their covalent radii and 0.7 Å of both atoms' shortest: Li–O 8.3 per nm² at 1.87–2.00 Å, O–Zr 2.4 per nm² at 2.17–2.21 Å, O–Pb 2.4 per nm² at 2.37–2.46 Å, Li–Pb 2.4 per nm² at 2.93–2.98 Å", "structure": {"cell_A": [[5.88, 0.0, 0.0], [0.0, 14.369, 0.0], [0.0, 0.0, 57.6]], "symbols": "O O O Pb Zr Zr Pb O O O O O O Pb Zr Zr Pb O O O O O O Pb Zr Zr Pb O O O O O O Pb Zr Zr Pb O O O O O O Pb Zr Zr Pb O O O O O O Pb Zr Zr Pb O O O O O O Pb Zr Zr Pb O O O O O O Pb Zr Zr Pb O O O O O O Pb Zr Zr Pb O O O O O O Pb Zr Zr Pb O O O O O O Pb Zr Zr Pb O O O O O O Pb Zr Zr Pb O O O Li O Pd O Li Li O Pd O Li Li O Pd O Li Li O Pd O Li Li O Pd O Li Li O Pd O Li Li O Pd O Li Li O Pd O Li Li O Pd O Li Li O Pd O Li Li O Pd O Li Li O Pd O Li Li O Pd O Li Li O Pd O Li Li O Pd O Li Li O Pd O Li Li O Pd O Li Li O Pd O Li Li O Pd O Li Li O Pd O Li Li O Pd O Li Li O Pd O Li Li O Pd O Li Li O Pd O Li Li O Pd O Li Li O Pd O Li Li O Pd O Li Li O Pd O Li Li O Pd O Li Li O Pd O Li Li O Pd O Li Li O Pd O Li Li O Pd O Li Li O Pd O Li Li O Pd O Li Li O Pd O Li Li O Pd O Li Li O Pd O Li Li O Pd O Li Li O Pd O Li", "substrate_atoms": 120, "positions_from_the_learned_potential_A": [[1.96, 10.78, 6.95], [0.89, 3.33, 7.26], [4.57, 1.22, 8.36], [2.0, 8.69, 7.68], [1.45, 4.72, 8.51], [1.52, 11.81, 8.51], [0.79, 1.23, 7.69], [4.01, 8.55, 8.6], [3.12, 5.75, 8.56], [0.09, 5.98, 9.09], [2.85, 13.03, 9.26], [5.7, 12.73, 8.94], [1.38, 10.15, 9.64], [4.3, 3.12, 9.87], [4.31, 6.91, 9.78], [4.43, 14.15, 9.81], [4.56, 10.31, 10.06], [1.88, 3.51, 10.05], [0.41, 0.81, 10.45], [3.37, 1.28, 10.89], [2.67, 7.77, 10.99], [5.53, 8.26, 11.01], [4.08, 5.46, 11.41], [1.14, 13.05, 11.67], [1.47, 9.3, 11.61], [1.48, 2.12, 11.57], [1.73, 5.79, 11.72], [4.64, 13.19, 11.76], [0.06, 10.75, 12.2], [3.02, 10.55, 12.23], [5.81, 3.18, 12.44], [2.87, 3.15, 12.85], [1.62, 0.63, 13.05], [4.65, 8.09, 13.24], [4.36, 11.72, 13.26], [4.46, 4.53, 13.27], [4.13, 0.97, 13.28], [1.18, 8.43, 13.48], [2.76, 5.79, 13.82], [5.7, 6.01, 13.97], [0.18, 12.67, 14.25], [3.12, 12.9, 14.4], [4.7, 10.26, 14.74], [1.75, 3.35, 14.94], [1.42, 14.15, 14.95], [1.52, 6.97, 14.96], [1.23, 10.59, 14.98], [4.26, 3.68, 15.17], [2.94, 1.21, 15.47], [0.0, 1.1, 15.64], [2.94, 8.07, 15.94], [0.0, 7.95, 16.11], [1.32, 5.48, 16.41], [4.17, 12.94, 16.61], [4.46, 2.2, 16.63], [4.36, 9.38, 16.63], [4.69, 5.82, 16.65], [1.76, 13.28, 16.84], [0.18, 10.64, 17.18], [3.12, 10.86, 17.34], [2.76, 3.15, 17.61], [5.7, 3.38, 17.77], [4.12, 0.73, 18.11], [1.19, 8.2, 18.3], [1.52, 4.63, 18.32], [1.42, 11.82, 18.32], [1.71, 1.07, 18.34], [4.56, 8.53, 18.53], [0.0, 6.06, 18.84], [2.94, 5.94, 19.01], [0.0, 12.92, 19.31], [2.94, 12.8, 19.48], [1.62, 10.33, 19.78], [4.65, 3.42, 19.97], [4.36, 7.05, 19.99], [4.46, 14.23, 20.0], [4.13, 10.66, 20.01], [1.18, 3.76, 20.21], [2.76, 1.12, 20.55], [5.7, 1.34, 20.7], [0.18, 8.0, 20.98], [3.12, 8.23, 21.13], [4.7, 5.58, 21.47], [1.75, 13.05, 21.67], [1.42, 9.48, 21.68], [1.52, 2.3, 21.69], [1.23, 5.92, 21.71], [4.26, 13.39, 21.9], [2.96, 10.92, 22.15], [0.06, 10.83, 22.43], [3.02, 3.37, 22.6], [0.11, 3.41, 22.81], [1.26, 0.88, 23.21], [4.19, 8.16, 23.3], [4.44, 11.88, 23.36], [4.39, 4.67, 23.32], [4.74, 0.99, 23.36], [1.77, 8.69, 23.63], [0.09, 6.16, 23.86], [3.05, 6.12, 24.05], [2.65, 12.77, 24.25], [5.56, 13.21, 24.4], [4.15, 10.33, 24.78], [1.22, 3.41, 25.0], [1.46, 14.23, 25.14], [1.45, 7.04, 25.13], [1.77, 10.67, 25.01], [4.71, 3.74, 25.21], [0.04, 1.42, 25.79], [2.9, 1.17, 25.87], [0.16, 8.31, 26.18], [2.96, 8.12, 26.36], [1.12, 5.51, 26.39], [4.64, 13.23, 26.85], [4.28, 2.3, 26.74], [4.43, 9.39, 26.66], [4.54, 5.75, 26.6], [1.07, 13.19, 26.77], [3.87, 11.2, 27.3], [3.57, 3.97, 27.55], [5.07, 4.02, 50.65], [5.08, 5.81, 50.45], [3.61, 5.81, 49.08], [5.08, 2.22, 47.66], [5.08, 4.02, 47.14], [3.61, 5.82, 46.29], [3.61, 4.02, 45.79], [5.08, 4.02, 44.38], [3.61, 4.02, 42.98], [3.61, 2.23, 42.48], [5.08, 4.02, 41.6], [5.08, 5.82, 41.1], [3.61, 5.82, 39.69], [5.08, 2.23, 38.29], [5.08, 4.02, 37.79], [0.67, 5.82, 36.9], [0.67, 4.02, 36.41], [5.08, 4.02, 35.0], [3.6, 4.0, 33.59], [3.6, 2.24, 33.0], [5.08, 4.01, 32.23], [5.06, 5.78, 31.76], [3.6, 6.02, 30.35], [5.02, 2.0, 28.72], [4.68, 4.05, 29.06], [5.07, 0.43, 50.65], [5.08, 2.22, 50.45], [3.61, 2.22, 49.08], [5.08, 13.0, 47.66], [5.08, 0.43, 47.14], [3.61, 2.22, 46.29], [3.61, 0.43, 45.79], [5.08, 0.43, 44.38], [3.61, 0.43, 42.98], [3.61, 13.0, 42.48], [5.08, 0.43, 41.6], [5.08, 2.23, 41.1], [3.61, 2.23, 39.69], [5.08, 13.01, 38.29], [5.08, 0.43, 37.79], [0.67, 2.23, 36.9], [0.67, 0.43, 36.41], [5.08, 0.43, 35.0], [3.61, 0.48, 33.61], [3.65, 13.0, 33.22], [5.1, 0.45, 32.28], [5.05, 2.25, 31.61], [3.54, 2.08, 30.19], [5.16, 12.9, 29.15], [5.1, 0.3, 29.4], [5.07, 11.2, 50.65], [5.08, 13.0, 50.45], [3.61, 13.0, 49.08], [5.08, 9.41, 47.66], [5.08, 11.2, 47.14], [3.61, 13.0, 46.29], [3.61, 11.2, 45.79], [5.08, 11.21, 44.38], [3.61, 11.21, 42.98], [3.61, 9.41, 42.48], [5.08, 11.21, 41.6], [5.08, 13.0, 41.1], [3.61, 13.01, 39.69], [5.08, 9.41, 38.29], [5.08, 11.21, 37.79], [0.67, 13.0, 36.9], [0.67, 11.21, 36.41], [5.08, 11.21, 35.0], [3.61, 11.16, 33.61], [3.62, 9.39, 33.05], [5.09, 11.18, 32.25], [5.15, 13.0, 31.91], [3.67, 12.94, 30.53], [5.01, 9.18, 28.76], [4.82, 11.1, 28.94], [5.07, 7.61, 50.65], [5.08, 9.4, 50.45], [3.61, 9.41, 49.08], [5.08, 5.82, 47.66], [5.08, 7.61, 47.14], [3.61, 9.41, 46.29], [3.61, 7.61, 45.79], [5.08, 7.62, 44.38], [3.61, 7.62, 42.98], [3.61, 5.82, 42.48], [5.08, 7.62, 41.6], [5.08, 9.41, 41.1], [3.61, 9.41, 39.69], [5.08, 5.82, 38.29], [5.08, 7.62, 37.79], [0.67, 9.41, 36.9], [0.67, 7.62, 36.41], [5.08, 7.62, 35.0], [3.61, 7.62, 33.6], [3.6, 5.81, 33.11], [5.08, 7.58, 32.23], [5.04, 9.37, 31.66], [3.55, 9.33, 30.25], [5.11, 5.95, 28.97], [0.15, 7.56, 28.46], [2.13, 4.02, 50.65], [2.14, 5.81, 50.45], [0.67, 5.81, 49.08], [2.14, 2.22, 47.66], [2.14, 4.02, 47.14], [0.67, 5.82, 46.29], [0.67, 4.02, 45.79], [2.14, 4.02, 44.38], [0.67, 4.02, 42.98], [0.67, 2.23, 42.48], [2.14, 4.02, 41.6], [2.14, 5.82, 41.1], [0.67, 5.82, 39.69], [2.14, 2.23, 38.29], [2.14, 4.02, 37.79], [3.61, 5.82, 36.9], [3.61, 4.02, 36.41], [2.14, 4.02, 35.0], [0.67, 4.0, 33.59], [0.67, 2.24, 33.01], [2.14, 4.04, 32.16], [2.15, 5.86, 31.77], [0.67, 5.91, 30.38], [2.1, 1.84, 28.86], [1.92, 4.73, 27.97], [2.13, 0.43, 50.65], [2.14, 2.22, 50.45], [0.67, 2.22, 49.08], [2.14, 13.0, 47.66], [2.14, 0.43, 47.14], [0.67, 2.22, 46.29], [0.67, 0.43, 45.79], [2.14, 0.43, 44.38], [0.67, 0.43, 42.98], [0.67, 13.0, 42.48], [2.14, 0.43, 41.6], [2.14, 2.23, 41.1], [0.67, 2.23, 39.69], [2.14, 13.01, 38.29], [2.14, 0.43, 37.79], [3.61, 2.23, 36.9], [3.61, 0.43, 36.41], [2.14, 0.43, 35.0], [0.67, 0.48, 33.61], [0.69, 13.0, 33.22], [2.14, 0.43, 32.25], [2.09, 2.21, 31.61], [0.65, 2.15, 30.17], [2.24, 12.9, 29.2], [1.8, 0.04, 28.22], [2.13, 11.2, 50.65], [2.14, 13.0, 50.45], [0.67, 13.0, 49.08], [2.14, 9.41, 47.66], [2.14, 11.2, 47.14], [0.67, 13.0, 46.29], [0.67, 11.2, 45.79], [2.14, 11.21, 44.38], [0.67, 11.21, 42.98], [0.67, 9.41, 42.48], [2.14, 11.21, 41.6], [2.14, 13.0, 41.1], [0.67, 13.01, 39.69], [2.14, 9.41, 38.29], [2.14, 11.21, 37.79], [3.61, 13.0, 36.9], [3.61, 11.21, 36.41], [2.14, 11.21, 35.0], [0.67, 11.16, 33.61], [0.64, 9.39, 33.05], [2.15, 11.2, 32.28], [2.2, 12.99, 31.91], [0.76, 12.92, 30.51], [2.07, 9.47, 28.89], [2.21, 11.31, 28.3], [2.13, 7.61, 50.65], [2.14, 9.4, 50.45], [0.67, 9.41, 49.08], [2.14, 5.82, 47.66], [2.14, 7.61, 47.14], [0.67, 9.41, 46.29], [0.67, 7.61, 45.79], [2.14, 7.62, 44.38], [0.67, 7.62, 42.98], [0.67, 5.82, 42.48], [2.14, 7.62, 41.6], [2.14, 9.41, 41.1], [0.67, 9.41, 39.69], [2.14, 5.82, 38.29], [2.14, 7.62, 37.79], [3.61, 9.41, 36.9], [3.61, 7.62, 36.41], [2.14, 7.62, 35.0], [0.67, 7.62, 33.6], [0.67, 5.81, 33.11], [2.13, 7.64, 32.24], [2.09, 9.44, 31.66], [0.62, 9.39, 30.24], [2.11, 6.24, 29.03], [2.57, 7.81, 28.25]], "relaxed_positions_A": [[1.96, 10.78, 6.95], [0.89, 3.33, 7.26], [4.57, 1.22, 8.36], [2.0, 8.69, 7.68], [1.45, 4.72, 8.51], [1.52, 11.81, 8.51], [0.79, 1.23, 7.69], [4.01, 8.55, 8.6], [3.12, 5.75, 8.56], [0.09, 5.98, 9.09], [2.85, 13.03, 9.26], [5.7, 12.73, 8.94], [1.38, 10.15, 9.64], [4.3, 3.12, 9.87], [4.31, 6.91, 9.78], [4.43, 14.15, 9.81], [4.56, 10.31, 10.06], [1.88, 3.51, 10.05], [0.41, 0.81, 10.45], [3.37, 1.28, 10.89], [2.67, 7.77, 10.99], [5.53, 8.26, 11.01], [4.08, 5.46, 11.41], [1.14, 13.05, 11.67], [1.47, 9.3, 11.61], [1.48, 2.12, 11.57], [1.73, 5.79, 11.72], [4.64, 13.19, 11.76], [0.06, 10.75, 12.2], [3.02, 10.55, 12.23], [5.81, 3.18, 12.44], [2.87, 3.15, 12.85], [1.62, 0.63, 13.05], [4.65, 8.09, 13.24], [4.36, 11.72, 13.26], [4.46, 4.53, 13.27], [4.13, 0.97, 13.28], [1.18, 8.43, 13.48], [2.76, 5.79, 13.82], [5.7, 6.01, 13.97], [0.18, 12.67, 14.25], [3.12, 12.9, 14.4], [4.7, 10.26, 14.74], [1.75, 3.35, 14.94], [1.42, 14.15, 14.95], [1.52, 6.97, 14.96], [1.23, 10.59, 14.98], [4.26, 3.68, 15.17], [2.94, 1.21, 15.47], [0.0, 1.1, 15.64], [2.94, 8.07, 15.94], [0.0, 7.95, 16.11], [1.32, 5.48, 16.41], [4.17, 12.94, 16.61], [4.46, 2.2, 16.63], [4.36, 9.38, 16.63], [4.69, 5.82, 16.65], [1.76, 13.28, 16.84], [0.18, 10.64, 17.18], [3.12, 10.86, 17.34], [2.76, 3.15, 17.61], [5.7, 3.38, 17.77], [4.12, 0.73, 18.11], [1.19, 8.2, 18.3], [1.52, 4.63, 18.32], [1.42, 11.82, 18.32], [1.71, 1.07, 18.34], [4.56, 8.53, 18.53], [0.0, 6.06, 18.84], [2.94, 5.94, 19.01], [0.0, 12.92, 19.31], [2.94, 12.8, 19.48], [1.62, 10.33, 19.78], [4.65, 3.42, 19.97], [4.36, 7.05, 19.99], [4.46, 14.23, 20.0], [4.13, 10.66, 20.01], [1.18, 3.76, 20.21], [2.76, 1.12, 20.55], [5.7, 1.34, 20.7], [0.18, 8.0, 20.98], [3.12, 8.23, 21.13], [4.7, 5.58, 21.47], [1.75, 13.05, 21.67], [1.42, 9.48, 21.68], [1.52, 2.3, 21.69], [1.23, 5.92, 21.71], [4.26, 13.38, 21.89], [2.97, 10.91, 22.14], [0.09, 10.83, 22.5], [3.01, 3.38, 22.6], [0.11, 3.41, 22.81], [1.24, 0.86, 23.19], [4.21, 8.18, 23.29], [4.42, 11.89, 23.38], [4.39, 4.68, 23.33], [4.72, 1.0, 23.36], [1.78, 8.68, 23.62], [0.1, 6.15, 23.85], [3.06, 6.14, 24.06], [2.62, 12.78, 24.22], [5.52, 13.23, 24.43], [4.1, 10.31, 24.76], [1.24, 3.43, 24.97], [1.45, 14.25, 25.13], [1.46, 7.04, 25.14], [1.72, 10.65, 24.96], [4.71, 3.77, 25.2], [0.03, 1.46, 25.76], [2.89, 1.22, 25.8], [0.15, 8.35, 26.12], [2.94, 8.13, 26.38], [1.11, 5.52, 26.4], [4.64, 13.29, 26.88], [4.27, 2.31, 26.71], [4.42, 9.4, 26.64], [4.54, 5.77, 26.6], [1.04, 13.24, 26.77], [3.95, 11.24, 27.28], [3.59, 3.97, 27.55], [5.07, 4.01, 50.69], [5.08, 5.8, 50.49], [3.62, 5.8, 49.11], [5.09, 2.21, 47.69], [5.09, 4.01, 47.18], [3.62, 5.81, 46.32], [3.62, 4.01, 45.82], [5.09, 4.01, 44.42], [3.62, 4.01, 43.01], [3.62, 2.22, 42.52], [5.09, 4.01, 41.63], [5.09, 5.81, 41.13], [3.62, 5.81, 39.73], [5.09, 2.22, 38.32], [5.09, 4.01, 37.82], [0.68, 5.81, 36.94], [0.68, 4.01, 36.44], [5.09, 4.01, 35.03], [3.61, 3.99, 33.62], [3.6, 2.23, 33.03], [5.07, 4.0, 32.26], [5.06, 5.76, 31.77], [3.59, 6.01, 30.36], [5.03, 2.01, 28.72], [4.69, 4.07, 29.06], [5.07, 0.41, 50.69], [5.08, 2.21, 50.49], [3.62, 2.21, 49.11], [5.09, 12.99, 47.69], [5.09, 0.42, 47.18], [3.62, 2.21, 46.32], [3.62, 0.42, 45.82], [5.09, 0.42, 44.42], [3.62, 0.42, 43.01], [3.62, 12.99, 42.52], [5.09, 0.42, 41.63], [5.09, 2.22, 41.13], [3.62, 2.22, 39.73], [5.09, 12.99, 38.32], [5.09, 0.42, 37.82], [0.68, 2.22, 36.94], [0.68, 0.42, 36.44], [5.09, 0.42, 35.03], [3.62, 0.47, 33.63], [3.65, 13.0, 33.24], [5.1, 0.44, 32.3], [5.06, 2.25, 31.62], [3.55, 2.07, 30.2], [5.17, 12.91, 29.16], [5.09, 0.31, 29.42], [5.07, 11.19, 50.69], [5.08, 12.99, 50.49], [3.62, 12.99, 49.11], [5.09, 9.4, 47.69], [5.09, 11.19, 47.18], [3.62, 12.99, 46.32], [3.62, 11.19, 45.82], [5.09, 11.2, 44.42], [3.62, 11.2, 43.01], [3.62, 9.4, 42.52], [5.09, 11.2, 41.63], [5.09, 12.99, 41.13], [3.62, 12.99, 39.73], [5.09, 9.4, 38.32], [5.09, 11.2, 37.82], [0.68, 12.99, 36.94], [0.68, 11.2, 36.44], [5.09, 11.2, 35.03], [3.62, 11.16, 33.64], [3.63, 9.39, 33.07], [5.09, 11.18, 32.27], [5.16, 13.0, 31.92], [3.67, 12.93, 30.54], [5.02, 9.18, 28.76], [4.9, 11.11, 28.92], [5.07, 7.6, 50.69], [5.08, 9.39, 50.49], [3.62, 9.4, 49.11], [5.09, 5.8, 47.69], [5.09, 7.6, 47.18], [3.62, 9.4, 46.32], [3.62, 7.6, 45.82], [5.09, 7.61, 44.42], [3.62, 7.61, 43.01], [3.62, 5.81, 42.52], [5.09, 7.61, 41.63], [5.09, 9.4, 41.13], [3.62, 9.4, 39.73], [5.09, 5.81, 38.32], [5.09, 7.61, 37.82], [0.68, 9.4, 36.94], [0.68, 7.61, 36.44], [5.09, 7.61, 35.03], [3.61, 7.62, 33.63], [3.6, 5.8, 33.13], [5.08, 7.57, 32.24], [5.05, 9.36, 31.68], [3.57, 9.35, 30.26], [5.1, 5.97, 28.98], [0.16, 7.55, 28.45], [2.13, 4.01, 50.69], [2.14, 5.8, 50.49], [0.68, 5.8, 49.11], [2.14, 2.21, 47.69], [2.15, 4.01, 47.18], [0.68, 5.81, 46.32], [0.68, 4.01, 45.82], [2.15, 4.01, 44.42], [0.68, 4.01, 43.01], [0.68, 2.22, 42.52], [2.15, 4.01, 41.63], [2.15, 5.81, 41.13], [0.68, 5.81, 39.73], [2.15, 2.22, 38.32], [2.15, 4.01, 37.82], [3.62, 5.81, 36.94], [3.62, 4.01, 36.44], [2.15, 4.01, 35.03], [0.68, 4.0, 33.62], [0.67, 2.23, 33.03], [2.14, 4.03, 32.18], [2.14, 5.86, 31.78], [0.67, 5.92, 30.38], [2.12, 1.83, 28.85], [1.94, 4.75, 27.96], [2.13, 0.41, 50.69], [2.14, 2.21, 50.49], [0.68, 2.21, 49.11], [2.14, 12.99, 47.69], [2.15, 0.42, 47.18], [0.68, 2.21, 46.32], [0.68, 0.42, 45.82], [2.15, 0.42, 44.42], [0.68, 0.42, 43.01], [0.68, 12.99, 42.52], [2.15, 0.42, 41.63], [2.15, 2.22, 41.13], [0.68, 2.22, 39.73], [2.15, 12.99, 38.32], [2.15, 0.42, 37.82], [3.62, 2.22, 36.94], [3.62, 0.42, 36.44], [2.15, 0.42, 35.03], [0.68, 0.47, 33.64], [0.69, 13.0, 33.24], [2.14, 0.42, 32.27], [2.1, 2.2, 31.62], [0.66, 2.14, 30.17], [2.25, 12.89, 29.21], [1.79, 0.02, 28.23], [2.13, 11.19, 50.69], [2.14, 12.99, 50.49], [0.68, 12.99, 49.11], [2.14, 9.4, 47.69], [2.15, 11.19, 47.18], [0.68, 12.99, 46.32], [0.68, 11.19, 45.82], [2.15, 11.2, 44.42], [0.68, 11.2, 43.01], [0.68, 9.4, 42.52], [2.15, 11.2, 41.63], [2.15, 12.99, 41.13], [0.68, 12.99, 39.73], [2.15, 9.4, 38.32], [2.15, 11.2, 37.82], [3.62, 12.99, 36.94], [3.62, 11.2, 36.44], [2.15, 11.2, 35.03], [0.68, 11.15, 33.64], [0.64, 9.39, 33.07], [2.15, 11.19, 32.31], [2.2, 12.98, 31.93], [0.76, 12.93, 30.52], [2.09, 9.48, 28.89], [2.27, 11.32, 28.28], [2.13, 7.6, 50.69], [2.14, 9.39, 50.49], [0.68, 9.4, 49.11], [2.14, 5.8, 47.69], [2.15, 7.6, 47.18], [0.68, 9.4, 46.32], [0.68, 7.6, 45.82], [2.15, 7.61, 44.42], [0.68, 7.61, 43.01], [0.68, 5.81, 42.52], [2.15, 7.61, 41.63], [2.15, 9.4, 41.13], [0.68, 9.4, 39.73], [2.15, 5.81, 38.32], [2.15, 7.61, 37.82], [3.62, 9.4, 36.94], [3.62, 7.61, 36.44], [2.15, 7.61, 35.03], [0.67, 7.62, 33.63], [0.67, 5.81, 33.13], [2.13, 7.64, 32.27], [2.1, 9.44, 31.67], [0.63, 9.39, 30.25], [2.1, 6.25, 29.04], [2.6, 7.82, 28.27]], "largest_force_eV_per_A": 0.076}, "notes_on_the_results": {"warnings": ["PbZrO₃'s bare levels, and so the dipole, are those of its partly filled plane, and may be far from a real surface's. So may the line-up, where the crystals hardly bond.", "The joined cell has rearranged, moving an atom of O in PbZrO₃ by 1.8 Å, and another search could end elsewhere.", "The crystals have begun to react or mix, and the values include that. These atoms have lost at least half of their shortest bonds to their own crystal, and are bonded to the other: 1 Li of Li₂PdO₂ (from O to O)."]}, "run_times": ["structure search with the learned potential PET-MAD and D3 (320 atoms): 965 s on 16 vCPUs (AMD EPYC).", "r²SCAN+rVV10 potentials and edges of a bulk crystal in our DFT code, 2 runs (5 to 40 atoms): 11 to 16 s each on 16 vCPUs (Intel Xeon).", "HSE06 band edges of a bulk crystal in our DFT code (40 atoms): 50 s on 60 vCPUs (AMD EPYC).", "HSE06 band edges of a bulk crystal in our DFT code (5 atoms): 6 s on 16 vCPUs (AMD EPYC).", "r²SCAN+rVV10 relaxation of a slab in our DFT code, 3 runs (120 to 320 atoms): 152 to 1,664 s each on 16 vCPUs (AMD EPYC).", "r²SCAN+rVV10 single point of a slab in our DFT code, 3 runs (120 to 320 atoms): 85 to 516 s each on 16 vCPUs (AMD EPYC)."]}